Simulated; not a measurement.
{"formula": "CaGd2B10O19", "space_group": "C2", "property": "magnetic ground state among collinear orders", "method": {"name": "r²SCAN", "program": "dft", "known_error": "On compounds whose moments are Gd's in our tests, it told rightly whether a magnet has a net moment or is an antiferromagnet in 74 of 88, and gave a net moment to 14 of the 68 antiferromagnets. Its competing phases and elements may have used any of our builds. Put on one zero, their energies agreed within 0.13 meV per atom in nine of ten, but about one magnetic run in fifty ended in another state."}, "notes": ["The moments are spins alone, and a site's is that within a sphere whose radius is about 0.4 of its atom's shortest bond.", "The gap in r²SCAN is typically 20 to 30% too narrow, by our tests."], "caution": "Some of these results are doubtful; see the notes after them.", "structure": {"cell": {"a": 10.861, "b": 6.496, "c": 8.965, "beta": 91.96}, "sites": [["Ca", "2a", 0, 0.0066, 0], ["Gd", "4c", 0.1578, 0.1796, 0.643], ["B", "4c", 0.0433, 0.5103, 0.343], ["B", "4c", 0.0731, 0.8805, 0.3751], ["B", "4c", 0.1104, 0.7491, 0.7715], ["B", "4c", 0.1776, 0.203, 0.296], ["B", "4c", 0.2325, 0.2111, 0.026], ["O", "2b", 0, 0.9539, 0.5], ["O", "4c", 0.0097, 0.898, 0.7557], ["O", "4c", 0.0744, 0.3089, 0.3751], ["O", "4c", 0.0698, 0.5406, 0.7195], ["O", "4c", 0.1199, 0.6655, 0.3878], ["O", "4c", 0.1464, 0.1911, 0.1372], ["O", "4c", 0.1459, 0.7409, 0.9308], ["O", "4c", 0.1857, 0.0018, 0.3697], ["O", "4c", 0.1904, 0.1914, 0.8843], ["O", "4c", 0.211, 0.8217, 0.6809]], "relaxed_in": "r²SCAN", "starting_structure": "a guess, made by putting other elements into another crystal's structure, and relaxing or resizing it with learned potentials"}, "values": {"magnetic_order": "ferromagnetic", "kind_of_order_is_decided_in_this_method": false, "net_moment_μB_per_formula_unit": 14.0, "magnetisation_T": 0.52, "site_moments_μB": {"Gd": 6.83}, "list_of_orders": [{"order": "parallel spins", "energy_meV_per_magnetic_atom": 0}, {"order": "spins opposed in none of the Gd–Gd pairs at 4.21 Å, none at 4.64 Å and all at 7.36 Å", "energy_meV_per_magnetic_atom": 0.0}, {"order": "spins opposed in none of the Gd–Gd pairs at 4.21 Å, all at 4.64 Å and all at 7.36 Å", "energy_meV_per_magnetic_atom": 0.0}, {"order": "spins opposed in none of the Gd–Gd pairs at 4.21 Å, all at 4.64 Å and none at 7.36 Å", "energy_meV_per_magnetic_atom": 0.0}, {"order": "spins opposed in all of the Gd–Gd pairs at 4.21 Å, none at 4.64 Å and all at 7.36 Å", "energy_meV_per_magnetic_atom": 0.1}]}, "ground_state": {"method": "r²SCAN", "program": "dft", "energy_above_hull_meV_per_atom": 0}, "notes_on_the_results": {"notes": ["By their coarse meshes of k-points, the list's energies can be several meV off.", "The lowest orders that were compared lie within 1 meV per magnetic atom of each other, so in this method the crystal would order only below about 10 K, if at all, unless other pairs of spins couple more strongly.", "The magnetic order is undecided, since the lowest states are too close to rank with confidence. One of them has opposed spins and no net moment, and the values are for another.", "This is the lowest state found from nine collinear starts. The list's distances and energies, per Gd, are from rougher runs with fewer k-points, on the structure relaxed from parallel spins. The list leaves out further states, from +0.1 up."]}}